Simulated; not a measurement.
{"material": "F-43m InSb(110) on F-43m GaP(110)", "family": "junctions of semiconductors and insulators", "design": {"substrate": "GaP", "film": "InSb", "fit": 1}, "method": "One abrupt interface between two stoichiometric slabs in vacuum, at 0 K, with the film strained to the substrate. Indices are on the axes of each space group's standard setting. Each crystal was relaxed beforehand in r²SCAN+rVV10 in VASP. The learned potential PET-MAD ranked its faces and endings, and with D3 chose the arrangement, and but for magnetic metals and some other magnets set the film's thinning and inner displacements and each slab's far face, which DFT holds as they are. r²SCAN+rVV10 in our DFT code (PAW, 480 eV, dipole correction) relaxed up to 6 Å on each side of the interface, and the same atoms of each slab alone, for up to three pairs of endings. The values are those of the pair with the highest work of separation less the cost of its two cuts, which is the potential's less what the bare slabs gain in DFT. Band edges are those of the unstrained bulk crystals in HSE06, plus any spin–orbit shift from r²SCAN in VASP, lined up by the atoms' potentials in each slab's middle, and followed to the interface along any field there.", "check_against_measurements": {"summary": "The valence offsets were compared with published measurements on 103 pairs, whatever face was measured, and the conduction offsets on 40, many of them derived from measured gaps. They were 0.91 and 0.93 eV off (root mean square). Half of the valence offsets were within 0.38 eV, but 19 missed by over 1 eV, and the worst by 3.9 eV. Sorted afterwards, those with a face that is said to be made neutral by a partly filled plane, or with a warning of a field, did no better than predicting no change, and those with a gap of over 6 eV were about 1.2 eV off. The work and the dipole are unchecked. About a fifth of the library was added after this comparison: most of its magnets, ordered alloys and semimetals, every crystal of over 24 atoms, and those with Pr, Nd or a noble gas.", "properties": {"valence offset": {"bar": "missed, with a mean error in a change of 0.92 eV, against a bar of 0.35 and 1.76 for predicting no change", "least_change_taken_as_resolved": "0.95 eV"}, "conduction offset": {"bar": "missed, with a mean error in a change of 0.70 eV, against a bar of 0.35 and 1.42 for predicting no change", "least_change_taken_as_resolved": "0.95 eV"}}}, "known_limit": "Our DFT code often warns that a k-mesh, which is shifted off Γ, lacks the crystal's symmetry. For 107 bulk crystals with that warning, the HSE06 gaps were within 0.1 eV of VASP's. Its effect on the slabs is untested.", "warnings": ["Nothing tests how far the two crystals would react in time, or whether this interface could be grown. Other faces, endings or oxygen contents can give very different values."], "caution": "Some of these results are doubtful; see the notes after them.", "substrate": {"formula": "GaP", "space_group": "F-43m", "lattice_lengths_A": [5.434, 5.434, 5.434], "face": "(110)", "cells_in_the_ending": 1, "outer_planes_before_relaxing": "GaP, GaP at 1.9 Å", "on_the_relaxed_bare_face": "each element's outermost atom lies at a depth of 0.0 Å for P and 0.6 Å for Ga", "hse06_gap_eV": 2.21, "r2scan_rvv10_gap_without_spin_orbit_coupling_eV": 1.79, "spin_orbit_coupling_included": true, "bare_ionisation_energy_eV": 5.75, "bare_electron_affinity_eV": 3.53}, "film": {"formula": "InSb", "space_group": "F-43m", "lattice_lengths_A": [6.528, 6.528, 6.528], "face": "(110)", "cells_in_the_ending": 1, "outer_planes_before_relaxing": "InSb, InSb at 2.3 Å", "on_the_relaxed_bare_face": "each element's outermost atom lies at a depth of 0.0 Å for Sb and 0.8 Å for In", "note": "The lattice lengths are the unstrained crystal's, and the bare levels the strained film's.", "hse06_gap_eV": 0.09, "r2scan_rvv10_gap_without_spin_orbit_coupling_eV": 0.09, "spin_orbit_coupling_included": true, "bare_ionisation_energy_eV": 4.66, "bare_electron_affinity_eV": 4.57}, "fit": "2 cells of InSb(110) on 3 of GaP(110), with [001] along [1-1-2], in 62.6 Å² and 100 atoms; the film is strained by +2.0% and +2.0% in the plane and −1.2% along its normal", "values": {"valence_offset_eV": 0.46, "conduction_offset_eV": -1.66, "work_of_separation_J_per_m2": 0.87, "shortest_distance_across_A": 2.51, "interface_dipole_eV": -0.62, "alignment": "straddling (type I), with the lower conduction edge in InSb and the higher valence edge in InSb"}, "standard_errors": {}, "definitions": {"valence_offset_eV": "The film's valence edge less the substrate's.", "conduction_offset_eV": "The film's conduction edge less the substrate's.", "work_of_separation_J_per_m2": "The energy to part the interface into two relaxed slabs, with the film still strained.", "shortest_distance_across_A": "The shortest distance between an atom of the substrate and one of the film.", "interface_dipole_eV": "How far joining raises the film's levels against the substrate's, from where a common vacuum level puts them."}, "search": ["the learned potential PET-MAD, with D3's dispersion, relaxed 32 placings, and has a work of separation of 0.87 J/m² for this one", "GaP ends, before relaxing and in one cell of its face, in GaP, GaP at 1.9 Å", "InSb ends, before relaxing and in one cell of its face, in InSb, InSb at 2.3 Å"], "other_endings": [], "bonding": "shortest distance across 2.51 Å (In–P, the film's atom first); contacts within 1.17 times their covalent radii and 0.7 Å of both atoms' shortest: In–P 3.2 per nm² at 2.51–2.74 Å, Sb–Ga 3.2 per nm² at 2.60–2.88 Å, Sb–P 1.6 per nm² at 2.61 Å, In–Ga 1.6 per nm² at 2.68 Å", "structure": {"cell_A": [[3.843, 5.434, 0.0], [-7.685, 5.434, 0.0], [0.0, 0.0, 53.76]], "symbols": "Ga P Ga P Ga P Ga P Ga P Ga P Ga P Ga P Ga P Ga P Ga P Ga P Ga P Ga P Ga P Ga P Ga P Ga P Ga P Ga P Ga P Ga P Ga P Ga P Ga P Ga P Ga P Ga P Ga P Ga P In Sb In Sb In Sb In Sb In Sb In Sb In Sb In Sb In Sb In Sb In Sb In Sb In Sb In Sb In Sb In Sb In Sb In Sb In Sb In Sb", "substrate_atoms": 60, "positions_from_the_learned_potential_A": [[-1.93, 7.77, 7.36], [-3.85, 6.64, 6.76], [-3.84, 5.44, 8.81], [-5.77, 4.08, 8.9], [-1.92, 8.14, 10.83], [-3.84, 6.77, 10.79], [-3.84, 5.43, 12.72], [-1.92, 9.51, 12.72], [-1.92, 8.15, 14.65], [-3.84, 6.79, 14.65], [-3.84, 5.43, 16.57], [-1.92, 9.51, 16.57], [-1.92, 8.15, 18.49], [-3.84, 6.79, 18.49], [-3.86, 5.44, 20.43], [-1.93, 9.5, 20.41], [-1.99, 8.17, 22.35], [-3.85, 6.71, 22.42], [-3.94, 5.22, 24.32], [-2.03, 9.36, 24.39], [-5.77, 7.77, 7.36], [-0.01, 1.2, 6.76], [-0.0, 0.0, 8.81], [1.92, 4.08, 8.9], [-5.76, 8.14, 10.83], [-0.0, 1.34, 10.79], [0.0, 0.0, 12.72], [1.92, 4.08, 12.72], [1.92, 2.72, 14.65], [0.0, 1.36, 14.65], [0.0, 0.0, 16.57], [1.92, 4.08, 16.57], [1.92, 2.72, 18.49], [0.0, 1.36, 18.49], [-7.67, 5.43, 20.38], [1.94, 4.08, 20.41], [-5.73, 8.18, 22.35], [0.06, 1.38, 22.28], [-0.02, 0.09, 24.22], [1.87, 4.29, 24.16], [-1.93, 2.34, 7.36], [-0.01, 6.64, 6.76], [-0.0, 5.44, 8.81], [-1.92, 4.08, 8.9], [-1.92, 2.7, 10.83], [-0.0, 6.77, 10.79], [0.0, 5.43, 12.72], [-1.92, 4.08, 12.72], [-1.92, 2.72, 14.65], [0.0, 6.79, 14.65], [0.0, 5.43, 16.57], [-1.92, 4.08, 16.57], [-1.92, 2.72, 18.49], [-0.0, 6.79, 18.49], [0.0, 5.43, 20.39], [-1.92, 4.08, 20.4], [-1.9, 2.68, 22.28], [-0.04, 6.84, 22.25], [-0.1, 5.6, 24.21], [-1.82, 3.95, 24.25], [-1.9, 1.83, 46.2], [3.09, 4.81, 47.0], [2.25, 3.61, 44.55], [-0.61, 3.64, 44.48], [-1.62, 2.22, 42.22], [3.2, 4.96, 42.22], [2.23, 3.58, 39.94], [-0.64, 3.6, 39.94], [-1.62, 2.22, 37.66], [3.2, 4.96, 37.66], [2.23, 3.58, 35.38], [-0.64, 3.6, 35.38], [-1.62, 2.22, 33.1], [3.2, 4.96, 33.1], [2.23, 3.58, 30.82], [-0.64, 3.6, 30.82], [-1.66, 2.06, 28.67], [3.17, 4.82, 28.45], [1.92, 3.14, 26.4], [-0.79, 2.22, 25.94], [-5.74, 4.55, 46.2], [-0.75, 7.53, 47.0], [-1.59, 6.32, 44.55], [-4.45, 6.35, 44.48], [-5.46, 4.93, 42.22], [-0.64, 7.68, 42.22], [-1.62, 6.29, 39.94], [-4.48, 6.32, 39.94], [-5.46, 4.93, 37.66], [-0.64, 7.68, 37.66], [-1.62, 6.29, 35.38], [-4.48, 6.32, 35.38], [-5.46, 4.93, 33.1], [-0.64, 7.68, 33.1], [-1.62, 6.29, 30.82], [-4.48, 6.32, 30.82], [-5.42, 4.96, 28.55], [-0.59, 7.77, 28.65], [-1.26, 7.25, 25.97], [-3.97, 6.46, 26.6]], "relaxed_positions_A": [[-1.93, 7.77, 7.36], [-3.85, 6.64, 6.76], [-3.84, 5.44, 8.81], [-5.77, 4.08, 8.9], [-1.92, 8.14, 10.83], [-3.84, 6.77, 10.79], [-3.84, 5.43, 12.72], [-1.92, 9.51, 12.72], [-1.92, 8.15, 14.65], [-3.84, 6.79, 14.65], [-3.84, 5.43, 16.57], [-1.92, 9.51, 16.57], [-1.92, 8.15, 18.49], [-3.84, 6.79, 18.49], [-3.86, 5.43, 20.43], [-1.94, 9.5, 20.42], [-1.99, 8.16, 22.36], [-3.85, 6.71, 22.42], [-3.93, 5.22, 24.33], [-2.02, 9.36, 24.4], [-5.77, 7.77, 7.36], [-0.01, 1.2, 6.76], [-0.0, 0.0, 8.81], [1.92, 4.08, 8.9], [-5.76, 8.14, 10.83], [-0.0, 1.34, 10.79], [0.0, 0.0, 12.72], [1.92, 4.08, 12.72], [1.92, 2.72, 14.65], [0.0, 1.36, 14.65], [0.0, 0.0, 16.57], [1.92, 4.08, 16.57], [1.92, 2.72, 18.49], [0.0, 1.36, 18.49], [-7.67, 5.43, 20.39], [1.94, 4.08, 20.42], [-5.72, 8.18, 22.37], [0.06, 1.38, 22.28], [-0.0, 0.09, 24.23], [1.88, 4.3, 24.18], [-1.93, 2.34, 7.36], [-0.01, 6.64, 6.76], [-0.0, 5.44, 8.81], [-1.92, 4.08, 8.9], [-1.92, 2.7, 10.83], [-0.0, 6.77, 10.79], [0.0, 5.43, 12.72], [-1.92, 4.08, 12.72], [-1.92, 2.72, 14.65], [0.0, 6.79, 14.65], [0.0, 5.43, 16.57], [-1.92, 4.08, 16.57], [-1.92, 2.72, 18.49], [0.0, 6.79, 18.49], [0.0, 5.43, 20.4], [-1.92, 4.08, 20.4], [-1.9, 2.68, 22.29], [-0.03, 6.84, 22.26], [-0.1, 5.59, 24.22], [-1.82, 3.95, 24.26], [-1.89, 1.84, 46.21], [3.1, 4.82, 47.01], [2.26, 3.62, 44.56], [-0.6, 3.65, 44.49], [-1.61, 2.23, 42.23], [3.21, 4.97, 42.23], [2.23, 3.59, 39.95], [-0.64, 3.61, 39.95], [-1.61, 2.23, 37.67], [3.21, 4.97, 37.67], [2.23, 3.59, 35.39], [-0.64, 3.61, 35.39], [-1.61, 2.23, 33.11], [3.21, 4.97, 33.12], [2.23, 3.59, 30.84], [-0.64, 3.61, 30.84], [-1.67, 2.07, 28.69], [3.17, 4.84, 28.47], [1.9, 3.16, 26.42], [-0.81, 2.25, 25.96], [-5.73, 4.56, 46.21], [-0.74, 7.54, 47.01], [-1.59, 6.33, 44.56], [-4.45, 6.36, 44.49], [-5.46, 4.94, 42.23], [-0.64, 7.69, 42.23], [-1.61, 6.3, 39.95], [-4.48, 6.33, 39.95], [-5.46, 4.94, 37.67], [-0.64, 7.69, 37.67], [-1.61, 6.3, 35.39], [-4.48, 6.33, 35.39], [-5.46, 4.94, 33.11], [-0.64, 7.69, 33.12], [-1.61, 6.3, 30.84], [-4.48, 6.33, 30.84], [-5.43, 4.97, 28.55], [-0.59, 7.78, 28.66], [-1.25, 7.26, 25.97], [-3.98, 6.47, 26.62]], "largest_force_eV_per_A": 0.016}, "notes_on_the_results": {"warnings": ["r²SCAN inverts InSb's bands, at least with spin–orbit coupling, so its shifts are those of its p and s levels at Γ, which were told apart once beforehand. Its edges are less sure for that.", "The joined cell has rearranged, moving an atom of Sb in InSb by 1.4 Å, and another search could end elsewhere."]}, "run_times": ["structure search with the learned potential PET-MAD and D3 (100 atoms): 149 s on 16 vCPUs (AMD EPYC).", "r²SCAN+rVV10 potentials and edges of a bulk crystal in our DFT code, 2 runs (2 atoms): 3 to 5 s each on 16 vCPUs (AMD EPYC).", "HSE06 band edges of a bulk crystal in our DFT code, 2 runs (2 atoms): 6 to 8 s each on 16 vCPUs (AMD EPYC, Intel Xeon).", "r²SCAN+rVV10 relaxation of a slab in our DFT code, 3 runs (40 to 100 atoms): 28 to 178 s each on 16 vCPUs (AMD EPYC).", "r²SCAN+rVV10 single point of a slab in our DFT code, 3 runs (40 to 100 atoms): 19 to 55 s each on 16 vCPUs (AMD EPYC)."]}